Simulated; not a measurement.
{"formula": "CuAu6Al", "space_group": "I4/mmm", "property": "Bader charges", "method": {"name": "r²SCAN, with Bader's analysis of the density", "program": "our DFT code", "known_error": "In our tests on over 100 crystals, our DFT code's and VASP's mean charges of an element differed by 0.01 e in the median, and by about 0.3 e at most, in perchlorates, where our DFT code's match a calculation with all the electrons."}, "notes": ["Sites are numbered by element in the order of the structure's list, and are given only where an element's atoms differ by 0.05 e or more.", "A Bader charge is not an oxidation state: in a salt it's usually smaller, and in an alloy it also counts how the atoms share the space.", "Our own script averages the atoms' charges, and gives any maximum of the density on a bond between two like atoms of a non-metal or metalloid to those atoms.", "Electrons between the atoms, as in an electride, count as an atom's unless the density has a maximum there.", "The values leave out spin–orbit coupling."], "values": {"mean_charges_e": {"Cu": 0.32, "Au": -0.39, "Al": 2.02}, "charges_of_unlike_sites_e": {"Au1": -0.07, "Au2": -0.55}, "mean_basin_volumes_Å3": {"Cu": 11.0, "Au": 19.0, "Al": 6.0}}, "structure": {"cell": {"a": 4.104, "c": 15.532}, "sites": [["Cu", "2a", 0, 0, 0], ["Au", "4e", 0, 0, 0.248], ["Au", "8g", 0, 0.5, 0.1118], ["Al", "2b", 0, 0, 0.5]], "relaxed_in": "r²SCAN", "starting_structure": "a guess, made by putting other elements into another crystal's structure, and relaxing or resizing it with learned potentials"}, "ground_state": {"method": "r²SCAN", "program": "our DFT code", "energy_above_hull_meV_per_atom": 0, "magnetic_order": "none"}, "run_times": {"this_property": ["Our DFT code, r²SCAN single point with Bader charges (8 atoms, 800 k-points): 29 s on 4 vCPUs (AMD EPYC)."]}}